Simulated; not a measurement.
{"material": "P6₃mc CdSe(11-20) on I-42d CaGeN₂(110)", "family": "junctions of semiconductors and insulators", "design": {"substrate": "CaGeN2", "film": "CdSe", "fit": 1}, "method": "One abrupt interface between two stoichiometric slabs in vacuum, at 0 K, with the film strained to the substrate. Indices are on the axes of each space group's standard setting. Each crystal was relaxed beforehand in r²SCAN+rVV10 in VASP. The learned potential PET-MAD ranked its faces and endings, and with D3 chose the arrangement, and but for magnetic metals and some other magnets set the film's thinning and inner displacements and each slab's far face, which DFT holds as they are. r²SCAN+rVV10 in our DFT code (PAW, 480 eV, dipole correction) relaxed up to 6 Å on each side of the interface, and the same atoms of each slab alone, for up to three pairs of endings. The values are those of the pair with the highest work of separation less the cost of its two cuts, which is the potential's less what the bare slabs gain in DFT. Band edges are those of the unstrained bulk crystals in HSE06, plus any spin–orbit shift from r²SCAN in VASP, lined up by the atoms' potentials in each slab's middle, and followed to the interface along any field there.", "check_against_measurements": {"summary": "The valence offsets were compared with published measurements on 103 pairs, whatever face was measured, and the conduction offsets on 40, many of them derived from measured gaps. They were 0.91 and 0.93 eV off (root mean square). Half of the valence offsets were within 0.38 eV, but 19 missed by over 1 eV, and the worst by 3.9 eV. Sorted afterwards, those with a face that is said to be made neutral by a partly filled plane, or with a warning of a field, did no better than predicting no change, and those with a gap of over 6 eV were about 1.2 eV off. The work and the dipole are unchecked. About a fifth of the library was added after this comparison: most of its magnets, ordered alloys and semimetals, every crystal of over 24 atoms, and those with Pr, Nd or a noble gas.", "properties": {"valence offset": {"bar": "missed, with a mean error in a change of 0.92 eV, against a bar of 0.35 and 1.76 for predicting no change", "least_change_taken_as_resolved": "0.95 eV"}, "conduction offset": {"bar": "missed, with a mean error in a change of 0.70 eV, against a bar of 0.35 and 1.42 for predicting no change", "least_change_taken_as_resolved": "0.95 eV"}}}, "warnings": ["Nothing tests how far the two crystals would react in time, or whether this interface could be grown. Other faces, endings or oxygen contents can give very different values."], "substrate": {"formula": "CaGeN2", "space_group": "I-42d", "lattice_lengths_A": [5.435, 5.435, 7.067], "face": "(110)", "cells_in_the_ending": 1, "outer_planes_before_relaxing": "N, CaGe at 0.3 Å, N at 0.6 Å, N at 1.9 Å", "on_the_relaxed_bare_face": "each element's outermost atom lies at a depth of 0.0 Å for N, 0.1 Å for Ca and 0.6 Å for Ge", "hse06_gap_eV": 4.01, "r2scan_rvv10_gap_without_spin_orbit_coupling_eV": 3.28, "spin_orbit_coupling_included": true, "bare_ionisation_energy_eV": 5.05, "bare_electron_affinity_eV": 1.04}, "film": {"formula": "CdSe", "space_group": "P6_3mc", "lattice_lengths_A": [4.328, 4.328, 7.049], "face": "(11-20)", "cells_in_the_ending": 1, "outer_planes_before_relaxing": "Cd₂Se₂, Cd₂Se₂ at 2.2 Å", "on_the_relaxed_bare_face": "each element's outermost atom lies at a depth of 0.0 Å for Se and 0.7 Å for Cd", "note": "The lattice lengths are the unstrained crystal's, and the bare levels the strained film's.", "hse06_gap_eV": 1.46, "r2scan_rvv10_gap_without_spin_orbit_coupling_eV": 1.08, "spin_orbit_coupling_included": true, "bare_ionisation_energy_eV": 6.17, "bare_electron_affinity_eV": 4.71}, "fit": "1 cell of CdSe(11-20) on 2 of CaGeN₂(110), with [0001] along [001], in 54.3 Å² and 124 atoms; the film is strained by +2.5% and +0.3% in the plane and −1.4% along its normal", "values": {"valence_offset_eV": 0.39, "conduction_offset_eV": -2.16, "work_of_separation_J_per_m2": 0.93, "shortest_distance_across_A": 2.24, "interface_dipole_eV": 1.51, "alignment": "straddling (type I), with the lower conduction edge in CdSe and the higher valence edge in CdSe"}, "standard_errors": {}, "definitions": {"valence_offset_eV": "The film's valence edge less the substrate's.", "conduction_offset_eV": "The film's conduction edge less the substrate's.", "work_of_separation_J_per_m2": "The energy to part the interface into two relaxed slabs, with the film still strained.", "shortest_distance_across_A": "The shortest distance between an atom of the substrate and one of the film.", "interface_dipole_eV": "How far joining raises the film's levels against the substrate's, from where a common vacuum level puts them."}, "search": ["the learned potential PET-MAD, with D3's dispersion, relaxed 32 placings, and has a work of separation of 0.97 J/m² for this one", "CaGeN₂ ends, before relaxing and in one cell of its face, in N, CaGe at 0.3 Å, N at 0.6 Å, N at 1.9 Å", "CdSe ends, before relaxing and in one cell of its face, in Cd₂Se₂, Cd₂Se₂ at 2.2 Å"], "other_endings": [], "bonding": "shortest distance across 2.24 Å (Cd–N, the film's atom first); contacts within 1.17 times their covalent radii and 0.7 Å of both atoms' shortest: Cd–N 3.7 per nm² at 2.24–2.32 Å, Se–Ca 3.7 per nm² at 2.94–3.11 Å, Cd–Ge 1.8 per nm² at 3.00 Å", "structure": {"cell_A": [[4.783, 5.202, 0.0], [-5.659, 5.202, 0.0], [0.0, 0.0, 56.0]], "symbols": "N Ca Ge N N Ca Ge N N Ca Ge N N Ca Ge N N Ca Ge N N Ca Ge N N Ca Ge N N Ca Ge N N Ca Ge N N Ca Ge N N Ca Ge N N Ca Ge N N Ca Ge N N Ca Ge N N Ca Ge N N Ca Ge N N Ca Ge N N Ca Ge N N Ca Ge N N Ca Ge N Cd Cd Se Se Cd Cd Se Se Cd Cd Se Se Cd Cd Se Se Cd Cd Se Se Cd Cd Se Se Cd Cd Se Se Cd Cd Se Se Cd Cd Se Se Cd Cd Se Se Cd Cd Se Se", "substrate_atoms": 80, "positions_from_the_learned_potential_A": [[4.01, 5.14, 7.23], [-0.34, 2.44, 7.36], [-2.82, 5.35, 7.87], [-3.8, 6.9, 7.96], [1.84, 4.33, 9.26], [-5.53, 5.26, 9.46], [2.38, 2.59, 9.52], [-1.48, 7.37, 9.76], [1.56, 2.14, 11.12], [-2.99, 5.22, 11.44], [-0.22, 2.61, 11.39], [-1.24, 9.55, 11.7], [-1.03, 6.95, 13.01], [2.39, 2.6, 13.32], [-0.0, 0.0, 13.32], [1.35, 4.76, 13.62], [3.96, 4.76, 14.94], [-0.22, 2.6, 15.24], [-3.05, 5.2, 15.24], [-3.64, 6.95, 15.54], [1.8, 4.35, 16.86], [-0.0, 0.0, 17.16], [2.39, 2.6, 17.16], [-1.48, 7.36, 17.47], [1.57, 2.16, 18.78], [-3.05, 5.2, 19.08], [-0.22, 2.6, 19.08], [-1.25, 9.55, 19.39], [-1.01, 6.96, 20.71], [-3.22, 7.82, 20.96], [-5.66, 5.2, 21.01], [1.35, 4.78, 21.25], [3.96, 4.74, 22.65], [-0.1, 2.68, 22.99], [-3.06, 5.16, 22.86], [-3.57, 6.89, 23.13], [1.51, 4.17, 24.28], [-0.94, 10.27, 25.11], [-3.12, 7.92, 24.53], [-1.53, 7.83, 25.31], [-1.21, 5.14, 7.23], [-0.78, 7.64, 7.36], [2.4, 5.35, 7.87], [1.42, 6.9, 7.96], [-3.39, 4.33, 9.26], [-0.31, 5.26, 9.46], [1.94, 7.8, 9.52], [-1.04, 2.17, 9.76], [1.13, 7.34, 11.12], [2.23, 5.22, 11.44], [-0.66, 7.81, 11.39], [-0.8, 4.35, 11.7], [-0.59, 1.74, 13.01], [-2.83, 2.6, 13.32], [-0.44, 5.2, 13.32], [-3.87, 4.76, 13.62], [-1.26, 4.76, 14.94], [-0.66, 7.8, 15.24], [2.17, 5.2, 15.24], [1.58, 6.95, 15.54], [-3.42, 4.35, 16.86], [-0.44, 5.2, 17.16], [-2.83, 2.6, 17.16], [-1.04, 2.16, 17.47], [1.13, 7.36, 18.78], [2.17, 5.2, 19.08], [-0.66, 7.8, 19.08], [-0.81, 4.35, 19.39], [-0.57, 1.75, 20.71], [-2.8, 2.59, 20.97], [-0.44, 5.21, 21.01], [-3.87, 4.74, 21.25], [-1.26, 4.76, 22.66], [-0.56, 7.83, 23.01], [2.16, 5.16, 22.86], [1.65, 6.9, 23.19], [-3.71, 4.22, 24.32], [-0.37, 5.08, 25.27], [-2.66, 2.79, 24.54], [-1.05, 2.7, 25.26], [2.72, 3.15, 48.08], [-0.92, 1.7, 48.07], [-4.2, 6.22, 48.77], [1.84, 5.47, 48.77], [0.42, 5.7, 46.58], [-3.85, 4.83, 46.58], [-1.4, 3.74, 46.48], [-0.87, 8.05, 46.49], [-2.42, 8.31, 44.34], [-1.01, 2.21, 44.33], [-4.23, 6.35, 44.39], [1.97, 5.45, 44.4], [0.43, 5.73, 42.25], [-3.82, 4.84, 42.25], [-1.38, 3.77, 42.25], [-0.83, 8.07, 42.25], [-2.4, 8.33, 40.11], [-0.99, 2.24, 40.11], [-4.21, 6.37, 40.11], [2.0, 5.47, 40.11], [0.43, 5.73, 37.98], [-3.82, 4.84, 37.98], [-1.38, 3.77, 37.98], [-0.83, 8.07, 37.98], [-2.4, 8.33, 35.85], [-0.99, 2.24, 35.85], [-4.21, 6.37, 35.84], [2.0, 5.47, 35.85], [0.43, 5.73, 33.71], [-3.82, 4.84, 33.71], [-1.38, 3.77, 33.71], [-0.83, 8.07, 33.71], [-2.39, 8.3, 31.59], [-1.0, 2.27, 31.57], [-4.23, 6.38, 31.58], [2.04, 5.45, 31.62], [0.53, 5.67, 29.5], [-3.88, 4.85, 29.45], [-1.42, 3.82, 29.44], [-0.8, 8.0, 29.48], [-2.4, 8.22, 27.44], [-1.05, 2.17, 27.45], [-4.27, 6.31, 27.3], [1.91, 5.39, 27.3]], "relaxed_positions_A": [[4.01, 5.14, 7.23], [-0.34, 2.44, 7.36], [-2.82, 5.35, 7.87], [-3.8, 6.9, 7.96], [1.84, 4.33, 9.26], [-5.53, 5.26, 9.46], [2.38, 2.59, 9.52], [-1.48, 7.37, 9.76], [1.56, 2.14, 11.12], [-2.99, 5.22, 11.44], [-0.22, 2.61, 11.39], [-1.24, 9.55, 11.7], [-1.03, 6.95, 13.01], [2.39, 2.6, 13.32], [0.0, 0.0, 13.32], [1.35, 4.76, 13.62], [3.96, 4.76, 14.94], [-0.22, 2.6, 15.24], [-3.05, 5.2, 15.24], [-3.64, 6.95, 15.54], [1.8, 4.35, 16.86], [0.0, 0.0, 17.16], [2.39, 2.6, 17.16], [-1.48, 7.36, 17.47], [1.57, 2.16, 18.78], [-3.05, 5.2, 19.08], [-0.22, 2.6, 19.08], [-1.25, 9.55, 19.39], [-1.01, 6.96, 20.72], [-3.21, 7.83, 20.95], [-5.66, 5.2, 21.02], [1.35, 4.78, 21.25], [3.96, 4.75, 22.66], [-0.09, 2.69, 22.97], [-3.05, 5.16, 22.86], [-3.55, 6.91, 23.13], [1.52, 4.18, 24.28], [-0.93, 10.26, 25.1], [-3.11, 7.93, 24.53], [-1.52, 7.83, 25.32], [-1.21, 5.14, 7.23], [-0.78, 7.64, 7.36], [2.4, 5.35, 7.87], [1.42, 6.9, 7.96], [-3.39, 4.33, 9.26], [-0.31, 5.26, 9.46], [1.94, 7.8, 9.52], [-1.04, 2.17, 9.76], [1.13, 7.34, 11.12], [2.23, 5.22, 11.44], [-0.66, 7.81, 11.39], [-0.8, 4.35, 11.7], [-0.59, 1.74, 13.01], [-2.83, 2.6, 13.32], [-0.44, 5.2, 13.32], [-3.87, 4.76, 13.62], [-1.26, 4.76, 14.94], [-0.66, 7.8, 15.24], [2.17, 5.2, 15.24], [1.58, 6.95, 15.54], [-3.42, 4.35, 16.86], [-0.44, 5.2, 17.16], [-2.83, 2.6, 17.16], [-1.04, 2.16, 17.47], [1.13, 7.36, 18.78], [2.17, 5.2, 19.08], [-0.66, 7.8, 19.08], [-0.81, 4.35, 19.39], [-0.57, 1.75, 20.72], [-2.79, 2.59, 20.96], [-0.45, 5.21, 21.01], [-3.87, 4.73, 21.26], [-1.25, 4.77, 22.67], [-0.55, 7.84, 22.99], [2.17, 5.17, 22.86], [1.66, 6.91, 23.18], [-3.7, 4.23, 24.33], [-0.38, 5.08, 25.23], [-2.65, 2.79, 24.54], [-1.04, 2.69, 25.25], [2.71, 3.15, 48.07], [-0.93, 1.7, 48.07], [-4.21, 6.22, 48.76], [1.83, 5.46, 48.76], [0.41, 5.7, 46.57], [-3.85, 4.83, 46.57], [-1.41, 3.73, 46.48], [-0.88, 8.05, 46.48], [-2.43, 8.31, 44.33], [-1.02, 2.21, 44.33], [-4.23, 6.35, 44.39], [1.96, 5.45, 44.39], [0.43, 5.72, 42.24], [-3.83, 4.83, 42.24], [-1.38, 3.77, 42.24], [-0.84, 8.07, 42.24], [-2.4, 8.32, 40.11], [-1.0, 2.23, 40.11], [-4.21, 6.37, 40.11], [1.99, 5.47, 40.11], [0.43, 5.72, 37.98], [-3.83, 4.83, 37.98], [-1.38, 3.77, 37.97], [-0.84, 8.07, 37.98], [-2.4, 8.32, 35.84], [-1.0, 2.23, 35.84], [-4.21, 6.37, 35.84], [1.99, 5.47, 35.84], [0.43, 5.72, 33.71], [-3.83, 4.83, 33.71], [-1.38, 3.77, 33.71], [-0.84, 8.07, 33.71], [-2.4, 8.29, 31.57], [-1.0, 2.26, 31.56], [-4.23, 6.38, 31.59], [2.04, 5.45, 31.64], [0.53, 5.66, 29.5], [-3.88, 4.84, 29.46], [-1.42, 3.82, 29.45], [-0.79, 8.0, 29.49], [-2.39, 8.21, 27.43], [-1.06, 2.19, 27.44], [-4.28, 6.31, 27.33], [1.92, 5.39, 27.31]], "largest_force_eV_per_A": 0.06}, "run_times": ["structure search with the learned potential PET-MAD and D3 (124 atoms): 272 s on 16 vCPUs (AMD EPYC).", "r²SCAN+rVV10 potentials and edges of a bulk crystal in our DFT code, 2 runs (4 to 8 atoms): 5 to 6 s each on 16 vCPUs (AMD EPYC).", "HSE06 band edges of a bulk crystal in our DFT code, 2 runs (4 to 8 atoms): 9 to 26 s each on 16 vCPUs (Intel Xeon).", "r²SCAN+rVV10 relaxation of a slab in our DFT code, 3 runs (44 to 124 atoms): 32 to 195 s each on 16 vCPUs (AMD EPYC, Intel Xeon).", "r²SCAN+rVV10 single point of a slab in our DFT code, 3 runs (44 to 124 atoms): 57 to 612 s each on 16 vCPUs (Intel Xeon)."]}